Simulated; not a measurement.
{"material": "Pnma LaYO₃(100) on F-43m TiPtGe(110)", "family": "junctions of semiconductors and insulators", "design": {"substrate": "TiPtGe", "film": "LaYO3", "fit": 1}, "method": "One abrupt interface between two stoichiometric slabs in vacuum, at 0 K, with the film strained to the substrate. Indices are on the axes of each space group's standard setting. Each crystal was relaxed beforehand in r²SCAN+rVV10 in VASP. The learned potential PET-MAD ranked its faces and endings, and with D3 chose the arrangement, and but for magnetic metals and some other magnets set the film's thinning and inner displacements and each slab's far face, which DFT holds as they are. r²SCAN+rVV10 in our DFT code (PAW, 480 eV, dipole correction) relaxed up to 6 Å on each side of the interface, and the same atoms of each slab alone, for up to three pairs of endings. The values are those of the pair with the highest work of separation less the cost of its two cuts, which is the potential's less what the bare slabs gain in DFT. Band edges are those of the unstrained bulk crystals in HSE06, plus any spin–orbit shift from r²SCAN in VASP, lined up by the atoms' potentials in each slab's middle, and followed to the interface along any field there.", "check_against_measurements": {"summary": "The valence offsets were compared with published measurements on 103 pairs, whatever face was measured, and the conduction offsets on 40, many of them derived from measured gaps. They were 0.91 and 0.93 eV off (root mean square). Half of the valence offsets were within 0.38 eV, but 19 missed by over 1 eV, and the worst by 3.9 eV. Sorted afterwards, those with a face that is said to be made neutral by a partly filled plane, or with a warning of a field, did no better than predicting no change, and those with a gap of over 6 eV were about 1.2 eV off. The work and the dipole are unchecked. About a fifth of the library was added after this comparison: most of its magnets, ordered alloys and semimetals, every crystal of over 24 atoms, and those with Pr, Nd or a noble gas.", "properties": {"valence offset": {"bar": "missed, with a mean error in a change of 0.92 eV, against a bar of 0.35 and 1.76 for predicting no change", "least_change_taken_as_resolved": "0.95 eV"}, "conduction offset": {"bar": "missed, with a mean error in a change of 0.70 eV, against a bar of 0.35 and 1.42 for predicting no change", "least_change_taken_as_resolved": "0.95 eV"}}}, "known_limit": "Our DFT code often warns that a k-mesh, which is shifted off Γ, lacks the crystal's symmetry. For 107 bulk crystals with that warning, the HSE06 gaps were within 0.1 eV of VASP's. Its effect on the slabs is untested.", "warnings": ["Nothing tests how far the two crystals would react in time, or whether this interface could be grown. Other faces, endings or oxygen contents can give very different values."], "caution": "Some of these results are doubtful; see the notes after them.", "substrate": {"formula": "TiPtGe", "space_group": "F-43m", "lattice_lengths_A": [5.937, 5.937, 5.937], "face": "(110)", "cells_in_the_ending": 1, "outer_planes_before_relaxing": "TiPtGe, TiPtGe at 2.1 Å", "on_the_relaxed_bare_face": "each element's outermost atom lies at a depth of 0.0 Å for Ge, 0.1 Å for Ti and 0.2 Å for Pt", "hse06_gap_eV": 1.5, "r2scan_rvv10_gap_without_spin_orbit_coupling_eV": 1.1, "spin_orbit_coupling_included": true, "bare_ionisation_energy_eV": 4.76, "bare_electron_affinity_eV": 3.25}, "film": {"formula": "LaYO3", "space_group": "Pnma", "lattice_lengths_A": [6.075, 8.487, 5.868], "face": "(100)", "cells_in_the_ending": 1, "outer_planes_before_relaxing": "O₂, LaO at 0.8 Å, Y₂ at 1.2 Å, LaO at 1.5 Å", "on_the_relaxed_bare_face": "each element's outermost atom lies at a depth of 0.0 Å for O, 0.7 Å for La and 0.8 Å for Y", "note": "The lattice lengths are the unstrained crystal's, and the bare levels the strained film's.", "hse06_gap_eV": 6.36, "r2scan_rvv10_gap_without_spin_orbit_coupling_eV": 4.99, "spin_orbit_coupling_included": true, "bare_ionisation_energy_eV": 6.56, "bare_electron_affinity_eV": 0.21}, "fit": "1 cell of LaYO₃(100) on 2 of TiPtGe(110), with [001] along [001], in 49.8 Å² and 126 atoms; the film is strained by +1.2% and −1.1% in the plane and +0.0% along its normal", "values": {"valence_offset_eV": -3.17, "conduction_offset_eV": 1.68, "work_of_separation_J_per_m2": 2.49, "shortest_distance_across_A": 1.84, "interface_dipole_eV": -1.37, "alignment": "straddling (type I), with the lower conduction edge in TiPtGe and the higher valence edge in TiPtGe"}, "standard_errors": {}, "definitions": {"valence_offset_eV": "The film's valence edge less the substrate's.", "conduction_offset_eV": "The film's conduction edge less the substrate's.", "work_of_separation_J_per_m2": "The energy to part the interface into two relaxed slabs, with the film still strained.", "shortest_distance_across_A": "The shortest distance between an atom of the substrate and one of the film.", "interface_dipole_eV": "How far joining raises the film's levels against the substrate's, from where a common vacuum level puts them."}, "search": ["the learned potential PET-MAD, with D3's dispersion, relaxed 32 placings, and has a work of separation of 2.64 J/m² for this one", "TiPtGe ends, before relaxing and in one cell of its face, in TiPtGe, TiPtGe at 2.1 Å", "LaYO₃ ends, before relaxing and in one cell of its face, in O₂, LaO at 0.8 Å, Y₂ at 1.2 Å, LaO at 1.5 Å"], "other_endings": [], "bonding": "shortest distance across 1.84 Å (O–Ti, the film's atom first); contacts within 1.17 times their covalent radii and 0.7 Å of both atoms' shortest: O–Ti 4.0 per nm² at 1.84 Å, Y–Ge 4.0 per nm² at 3.04 Å, La–Pt 4.0 per nm² at 3.14–3.54 Å", "structure": {"cell_A": [[0.0, 5.937, 0.0], [-8.396, 0.0, 0.0], [0.0, 0.0, 53.76]], "symbols": "Ti Pt Ge Ti Pt Ge Ti Pt Ge Ti Pt Ge Ti Pt Ge Ti Pt Ge Ti Pt Ge Ti Pt Ge Ti Pt Ge Ti Pt Ge Ti Pt Ge Ti Pt Ge Ti Pt Ge Ti Pt Ge Ti Pt Ge Ti Pt Ge Ti Pt Ge Ti Pt Ge Ti Pt Ge Ti Pt Ge Ti Pt Ge Ti Pt Ge O O O La Y Y La O O O O O O La Y Y La O O O O O O La Y Y La O O O O O O La Y Y La O O O O O O La Y Y La O O O O O O La Y Y La O O O", "substrate_atoms": 66, "positions_from_the_learned_potential_A": [[-4.2, 5.91, 7.08], [-2.1, 4.44, 7.15], [-4.2, 2.99, 6.99], [-2.1, 2.96, 9.11], [-4.2, 1.47, 9.14], [-2.1, 0.02, 9.15], [-4.2, 0.0, 11.23], [-2.1, 4.46, 11.21], [-4.2, 2.97, 11.23], [-2.1, 2.97, 13.31], [-4.2, 1.48, 13.31], [-2.1, 0.0, 13.31], [-4.2, 0.0, 15.41], [-2.1, 4.45, 15.41], [-4.2, 2.97, 15.41], [-2.1, 2.97, 17.51], [-4.2, 1.48, 17.51], [-2.1, 0.0, 17.51], [-4.2, 0.0, 19.61], [-2.1, 4.45, 19.61], [-4.2, 2.97, 19.61], [-2.1, 2.97, 21.71], [-4.2, 1.48, 21.71], [-2.1, 0.0, 21.71], [-4.19, 0.01, 23.81], [-2.1, 4.46, 23.81], [-4.19, 2.98, 23.78], [-2.1, 3.0, 25.9], [-4.2, 1.48, 25.87], [-2.1, 0.03, 25.89], [-4.23, 0.02, 28.12], [-2.1, 4.54, 28.0], [-4.18, 3.12, 27.79], [-8.39, 5.91, 7.08], [-6.3, 4.44, 7.15], [-8.4, 2.99, 6.99], [-6.3, 2.96, 9.11], [-0.0, 1.47, 9.14], [-6.3, 0.02, 9.15], [-8.4, 0.0, 11.23], [-6.3, 4.46, 11.21], [-8.4, 2.97, 11.23], [-6.3, 2.97, 13.31], [-8.4, 1.48, 13.31], [-6.3, 0.0, 13.31], [0.0, 0.0, 15.41], [-6.3, 4.45, 15.41], [0.0, 2.97, 15.41], [-6.3, 2.97, 17.51], [0.0, 1.48, 17.51], [-6.3, 0.0, 17.51], [0.0, 0.0, 19.61], [-6.3, 4.45, 19.61], [0.0, 2.97, 19.61], [-6.3, 2.97, 21.71], [0.0, 1.48, 21.71], [-6.3, 0.0, 21.71], [-0.0, 0.01, 23.81], [-6.3, 4.46, 23.8], [-0.0, 2.98, 23.78], [-6.3, 2.96, 25.87], [-0.0, 1.48, 25.87], [-6.3, 0.03, 25.87], [-8.37, 0.02, 28.12], [-6.3, 4.47, 27.88], [-0.02, 3.12, 27.79], [-0.13, 3.41, 46.77], [-4.05, 3.41, 46.77], [-2.09, 0.34, 46.34], [-6.29, 2.7, 46.12], [-4.09, 5.43, 45.91], [-0.1, 5.43, 45.91], [-2.09, 2.55, 45.83], [-6.29, 4.96, 45.7], [-7.78, 1.36, 44.77], [-4.8, 1.36, 44.77], [-0.53, 4.52, 44.03], [-3.67, 4.52, 44.03], [-2.09, 1.85, 43.37], [-6.29, 5.73, 43.28], [-4.18, 2.61, 42.96], [-0.01, 2.61, 42.96], [-2.1, 5.53, 42.6], [-6.29, 3.38, 42.67], [-7.8, 0.82, 41.76], [-4.77, 0.81, 41.76], [-0.58, 3.78, 41.08], [-3.61, 3.79, 41.08], [-2.09, 0.45, 40.27], [-6.29, 2.55, 40.2], [-4.19, 5.61, 39.9], [-8.39, 5.61, 39.9], [-2.09, 2.73, 39.6], [-6.29, 4.83, 39.53], [-7.81, 1.5, 38.73], [-4.77, 1.49, 38.72], [-0.57, 4.46, 38.04], [-3.6, 4.47, 38.04], [-2.09, 1.86, 37.23], [-6.28, 5.7, 37.16], [-4.19, 2.64, 36.86], [-8.39, 2.64, 36.86], [-2.09, 5.52, 36.56], [-6.29, 3.42, 36.5], [-7.8, 0.82, 35.68], [-4.77, 0.81, 35.69], [-0.58, 3.78, 35.0], [-3.61, 3.79, 35.01], [-2.09, 0.41, 34.06], [-6.3, 2.58, 33.91], [-4.21, 5.6, 33.89], [-8.37, 5.6, 33.9], [-2.1, 2.76, 33.51], [-6.29, 4.89, 33.52], [-7.86, 1.4, 32.56], [-4.72, 1.41, 32.57], [-0.52, 4.35, 32.04], [-3.67, 4.35, 32.04], [-2.1, 2.05, 31.18], [-6.3, 5.61, 31.18], [-4.23, 2.65, 30.73], [-8.35, 2.65, 30.73], [-2.09, 5.71, 30.95], [-6.29, 3.31, 31.09], [-8.23, 0.5, 29.88], [-4.36, 0.5, 29.88]], "relaxed_positions_A": [[-4.2, 5.91, 7.08], [-2.1, 4.44, 7.15], [-4.2, 2.99, 6.99], [-2.1, 2.96, 9.11], [-4.2, 1.47, 9.14], [-2.1, 0.02, 9.15], [-4.2, 0.0, 11.23], [-2.1, 4.46, 11.21], [-4.2, 2.97, 11.23], [-2.1, 2.97, 13.31], [-4.2, 1.48, 13.31], [-2.1, 0.0, 13.31], [-4.2, 0.0, 15.41], [-2.1, 4.45, 15.41], [-4.2, 2.97, 15.41], [-2.1, 2.97, 17.51], [-4.2, 1.48, 17.51], [-2.1, 0.0, 17.51], [-4.2, 0.0, 19.61], [-2.1, 4.45, 19.61], [-4.2, 2.97, 19.61], [-2.1, 2.97, 21.71], [-4.2, 1.48, 21.71], [-2.1, 0.0, 21.71], [-4.2, -0.01, 23.81], [-2.1, 4.46, 23.81], [-4.2, 2.98, 23.79], [-2.1, 2.94, 25.88], [-4.2, 1.47, 25.87], [-2.1, 0.04, 25.91], [-4.23, 0.06, 28.11], [-2.1, 4.57, 27.97], [-4.16, 3.16, 27.79], [-8.39, 5.91, 7.08], [-6.3, 4.44, 7.15], [-8.4, 2.99, 6.99], [-6.3, 2.96, 9.11], [-0.0, 1.47, 9.14], [-6.3, 0.02, 9.15], [-8.4, 0.0, 11.23], [-6.3, 4.46, 11.21], [-8.4, 2.97, 11.23], [-6.3, 2.97, 13.31], [-8.4, 1.48, 13.31], [-6.3, 0.0, 13.31], [0.0, 0.0, 15.41], [-6.3, 4.45, 15.41], [0.0, 2.97, 15.41], [-6.3, 2.97, 17.51], [0.0, 1.48, 17.51], [-6.3, 0.0, 17.51], [0.0, 0.0, 19.61], [-6.3, 4.45, 19.61], [0.0, 2.97, 19.61], [-6.3, 2.97, 21.71], [0.0, 1.48, 21.71], [-6.3, 0.0, 21.71], [0.0, -0.01, 23.81], [-6.3, 4.46, 23.8], [-0.0, 2.98, 23.79], [-6.3, 2.93, 25.88], [0.0, 1.47, 25.87], [-6.3, 0.04, 25.89], [-8.36, 0.06, 28.11], [-6.3, 4.48, 27.88], [-0.04, 3.16, 27.79], [-0.13, 3.41, 46.82], [-4.06, 3.41, 46.82], [-2.1, 0.34, 46.4], [-6.3, 2.7, 46.17], [-4.1, 5.43, 45.97], [-0.1, 5.43, 45.96], [-2.1, 2.55, 45.88], [-6.3, 4.96, 45.75], [-7.79, 1.36, 44.82], [-4.81, 1.36, 44.82], [-0.54, 4.52, 44.09], [-3.68, 4.53, 44.08], [-2.1, 1.85, 43.42], [-6.29, 5.73, 43.33], [-4.19, 2.61, 43.01], [-0.01, 2.61, 43.01], [-2.1, 5.53, 42.65], [-6.3, 3.38, 42.72], [-7.8, 0.83, 41.81], [-4.77, 0.81, 41.81], [-0.58, 3.78, 41.13], [-3.61, 3.79, 41.13], [-2.09, 0.46, 40.32], [-6.29, 2.55, 40.25], [-4.19, 5.61, 39.95], [-8.39, 5.61, 39.95], [-2.09, 2.73, 39.65], [-6.29, 4.83, 39.58], [-7.81, 1.5, 38.78], [-4.78, 1.49, 38.77], [-0.57, 4.46, 38.09], [-3.61, 4.47, 38.09], [-2.09, 1.86, 37.28], [-6.29, 5.7, 37.21], [-4.19, 2.64, 36.91], [-8.39, 2.64, 36.92], [-2.1, 5.52, 36.61], [-6.29, 3.42, 36.55], [-7.8, 0.83, 35.73], [-4.77, 0.81, 35.74], [-0.58, 3.78, 35.05], [-3.61, 3.79, 35.06], [-2.1, 0.42, 34.15], [-6.3, 2.58, 34.03], [-4.21, 5.6, 33.93], [-8.38, 5.6, 33.93], [-2.1, 2.75, 33.56], [-6.3, 4.88, 33.58], [-7.86, 1.42, 32.64], [-4.73, 1.43, 32.64], [-0.52, 4.38, 32.08], [-3.67, 4.38, 32.07], [-2.1, 2.04, 31.23], [-6.3, 5.62, 31.23], [-4.25, 2.63, 30.79], [-8.34, 2.63, 30.79], [-2.1, 5.7, 30.9], [-6.3, 3.35, 31.05], [-8.21, 0.52, 29.89], [-4.38, 0.52, 29.89]], "largest_force_eV_per_A": 0.008}, "notes_on_the_results": {"warnings": ["Alone, the slab of TiPtGe has states deep in its gap, as a face that isn't fully reconstructed does. Its bare levels, the dipole and the work may therefore be far from a real surface's, and so may the line-up where the crystals hardly bond."]}, "run_times": ["structure search with the learned potential PET-MAD and D3 (126 atoms): 198 s on 16 vCPUs (AMD EPYC).", "r²SCAN+rVV10 potentials and edges of a bulk crystal in our DFT code, 2 runs (3 to 20 atoms): 5 to 8 s each on 16 vCPUs (AMD EPYC).", "HSE06 band edges of a bulk crystal in our DFT code (3 atoms): 8 s on 16 vCPUs (AMD EPYC).", "HSE06 band edges of a bulk crystal in our DFT code (20 atoms): 29 s on 60 vCPUs (AMD EPYC).", "r²SCAN+rVV10 relaxation of a slab in our DFT code, 3 runs (60 to 126 atoms): 70 to 862 s each on 16 vCPUs (AMD EPYC, Intel Xeon).", "r²SCAN+rVV10 single point of a slab in our DFT code, 3 runs (60 to 126 atoms): 33 to 239 s each on 16 vCPUs (AMD EPYC)."]}